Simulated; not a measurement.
{"series": "Adsorption of oxidants on Si(111), with one Cl on each top Si atom", "what_changes": "the oxidant", "about": "These values are gathered from the members' own records, and the series may have further members that aren't given here. A pair of members is compared in the methods that have both. The methods disagree on it if two put it in opposite orders, each by more than any stated margin, and it's otherwise too close to tell if one is within that margin. Signs are counted likewise. A percentage is null where the mean size is within the margin. Agreement between methods doesn't show that they're right.", "quantities": [{"quantity": "adsorption energy, in eV", "methods_and_checks": ["Plane-wave PAW DFT, with one adsorbate in a periodic slab's cell. A learned potential proposed the poses, r²SCAN+rVV10 relaxed the best, and the other functionals took its lowest structure, which they relaxed again on metals and left as it was elsewhere, so another form may be lower in them. Each value is for the lowest structure found in which the adsorbate stays whole, counted from the clean slab and the free adsorbate, and is negative for binding. A member that reacted in every start, or in effect in its lowest structure, is missing. Reactions weren't searched for and no barrier was calculated, so a member with no remark on a lower product may be only metastable too. Members can also differ in their cell, as each one's coverage shows, and unlike surfaces in their slab's thickness and in how fully they're ended."], "members": [{"member": "H2O", "note": "0.9 per nm²; no bond to the surface; its class is unchecked against measurements", "r²SCAN+rVV10": -0.14, "rev-vdW-DF2": -0.12, "RPBE-D3": -0.13, "HSE06-D3": -0.12, "ωB97M-V": -0.13}, {"member": "H2O2", "note": "0.9 per nm²; no bond to the surface; the search also met a lower product of a reaction, at -4.42 eV in r²SCAN+rVV10; its class is unchecked against measurements", "r²SCAN+rVV10": -0.21, "rev-vdW-DF2": -0.16, "RPBE-D3": -0.16, "HSE06-D3": -0.16, "ωB97M-V": -0.19}, {"member": "N2O", "note": "0.9 per nm²; no bond to the surface; its class is unchecked against measurements", "r²SCAN+rVV10": -0.15, "rev-vdW-DF2": -0.12, "RPBE-D3": -0.12, "HSE06-D3": -0.13, "ωB97M-V": -0.15}, {"member": "CO2", "note": "0.9 per nm²; no bond to the surface; its class is unchecked against measurements", "r²SCAN+rVV10": -0.15, "rev-vdW-DF2": -0.12, "RPBE-D3": -0.12, "HSE06-D3": -0.13, "ωB97M-V": -0.14}], "agreement": {"margin": 0.05, "all methods": {"on_each_member's_sign": {"agree": 4, "disagree": 0}, "on_each_pair's_order": {"agree": 0, "disagree": 0, "too_close_to_tell": 6}}, "rev-vdW-DF2 against r²SCAN+rVV10": {"on_each_member's_sign": {"agree": 4, "disagree": 0}, "on_each_pair's_order": {"agree": 0, "disagree": 0, "too_close_to_tell": 6}, "mean_difference": 0.0325, "mean_absolute_difference_as_percent_of_the_mean_size": 20.0, "mean_absolute_difference_in_changes_between_members_as_percent_of_their_mean_size": null}, "RPBE-D3 against r²SCAN+rVV10": {"on_each_member's_sign": {"agree": 4, "disagree": 0}, "on_each_pair's_order": {"agree": 0, "disagree": 0, "too_close_to_tell": 6}, "mean_difference": 0.03, "mean_absolute_difference_as_percent_of_the_mean_size": 18.5, "mean_absolute_difference_in_changes_between_members_as_percent_of_their_mean_size": null}, "HSE06-D3 against r²SCAN+rVV10": {"on_each_member's_sign": {"agree": 4, "disagree": 0}, "on_each_pair's_order": {"agree": 0, "disagree": 0, "too_close_to_tell": 6}, "mean_difference": 0.0275, "mean_absolute_difference_as_percent_of_the_mean_size": 16.9, "mean_absolute_difference_in_changes_between_members_as_percent_of_their_mean_size": null}, "ωB97M-V against r²SCAN+rVV10": {"on_each_member's_sign": {"agree": 4, "disagree": 0}, "on_each_pair's_order": {"agree": 1, "disagree": 0, "too_close_to_tell": 5}, "mean_difference": 0.01, "mean_absolute_difference_as_percent_of_the_mean_size": 6.2, "mean_absolute_difference_in_changes_between_members_as_percent_of_their_mean_size": null}}}]}